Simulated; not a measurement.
{"series": "Adsorption of butyl compounds, BuX, on Mo(110), with half a layer of O in threefold hollows (2×1)", "what_changes": "the head group X", "about": "These values are gathered from the members' own records, and the series may have further members that aren't given here. A pair of members is compared in the methods that have both. The methods disagree on it if two put it in opposite orders, each by more than any stated margin, and it's otherwise too close to tell if one is within that margin. Signs are counted likewise. A percentage is null where the mean size is within the margin. Agreement between methods doesn't show that they're right.", "quantities": [{"quantity": "adsorption energy, in eV", "methods_and_checks": ["Plane-wave PAW DFT, with one adsorbate in a periodic slab's cell. A learned potential proposed the poses, r²SCAN+rVV10 relaxed the best, and the other functionals took its lowest structure, which they relaxed again on metals and left as it was elsewhere, so another form may be lower in them. Each value is for the lowest structure found in which the adsorbate stays whole, counted from the clean slab and the free adsorbate, and is negative for binding. A member that reacted in every start, or in effect in its lowest structure, is missing. Reactions weren't searched for and no barrier was calculated, so a member with no remark on a lower product may be only metastable too. Members can also differ in their cell, as each one's coverage shows, and unlike surfaces in their slab's thickness and in how fully they're ended."], "members": [{"member": "BuNH2", "note": "0.9 per nm²; N bonded to the surface's Mo at 2.34 Å; its class is unchecked against measurements", "r²SCAN+rVV10": -1.6, "rev-vdW-DF2": -1.46, "vdW-DF2": -1.2}, {"member": "BuOH", "note": "0.9 per nm²; O bonded to the surface's Mo at 2.36 Å; its class is unchecked against measurements", "r²SCAN+rVV10": -1.26, "rev-vdW-DF2": -1.07, "vdW-DF2": -0.92}, {"member": "BuSH", "note": "0.9 per nm²; S bonded to the surface's Mo at 2.59 Å; the search also met a lower product of a reaction, at -2.54 eV in r²SCAN+rVV10; its class is unchecked against measurements", "r²SCAN+rVV10": -1.45, "rev-vdW-DF2": -1.3, "vdW-DF2": -0.96}, {"member": "BuPO3H2", "note": "0.6 per nm²; O bonded to the surface's Mo at 2.18 Å, hydrogen-bonded; the search also met a lower product of a reaction, at -2.72 eV in r²SCAN+rVV10; its class is unchecked against measurements", "r²SCAN+rVV10": -2.46, "rev-vdW-DF2": -2.17, "vdW-DF2": -1.74}], "agreement": {"margin": 0.05, "all methods": {"on_each_member's_sign": {"agree": 4, "disagree": 0}, "on_each_pair's_order": {"agree": 5, "disagree": 0, "too_close_to_tell": 1}}, "rev-vdW-DF2 against r²SCAN+rVV10": {"on_each_member's_sign": {"agree": 4, "disagree": 0}, "on_each_pair's_order": {"agree": 6, "disagree": 0}, "mean_difference": 0.193, "mean_absolute_difference_as_percent_of_the_mean_size": 11.4, "mean_absolute_difference_in_changes_between_members_as_percent_of_their_mean_size": 13.1}, "vdW-DF2 against r²SCAN+rVV10": {"on_each_member's_sign": {"agree": 4, "disagree": 0}, "on_each_pair's_order": {"agree": 5, "disagree": 0, "too_close_to_tell": 1}, "mean_difference": 0.488, "mean_absolute_difference_as_percent_of_the_mean_size": 28.8, "mean_absolute_difference_in_changes_between_members_as_percent_of_their_mean_size": 32.8}}}]}